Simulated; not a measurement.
{"formula": "Sr3ZnO4", "space_group": "Cmmm", "property": "infrared spectrum", "method": {"name": "r²SCAN, from the harmonic vibrations at Γ and the Born charges", "program": "dft", "known_error": "In our tests of r²SCAN on 200 measured infrared and Raman lines of 41 crystals, half of the frequencies were within 1.6% and nine in ten within 7%, soft ones worst, but no intensity was compared with a measurement."}, "notes": ["By symmetry, the optical modes are 2Ag + 2B1g + B2g + B3g, seen in Raman spectra alone; 4B1u + 5B2u + 5B3u, seen in infrared spectra alone; and Au, seen in neither.", "Only a few kinds of bond are examined in naming a mode's motion, so it may also stretch others.", "The lines are at their harmonic, transverse frequencies, and a negative one is imaginary. Stability away from Γ wasn't calculated. Intensities are areas, averaged over directions and for a mole of the formula as it's written. A relative one has the largest as 100, and is null where symmetry forbids the line. Brackets give the direction of the field that is absorbed. Only the main shares of the kinetic energy are given.", "The remaining notes are on the crystal's structure and ground state.", "The gap in r²SCAN is typically 20 to 30% too narrow, by our tests."], "caution": "Some of these results are doubtful; see the notes after them.", "structure": {"cell": {"a": 6.946, "b": 10.49, "c": 3.414}, "sites": [["Sr", "2a", 0, 0, 0], ["Sr", "4f", 0.25, 0.25, 0.5], ["Zn", "2b", 0.5, 0, 0], ["O", "4h", 0.2903, 0, 0.5], ["O", "4i", 0, 0.2312, 0]], "relaxed_in": "r²SCAN", "starting_structure": "a guess, made by putting other elements into a known structure and scaling its cell"}, "values": {"infrared_active_lines": 14, "strongest_line_cm-1": null, "as_calculated_for_the_unstable_structure": {"strongest_line_cm-1": 222, "its_intensity_km_per_mol": 971, "total_intensity_km_per_mol": 5199, "highest_polar_longitudinal_frequency_cm-1": 512, "lines": [{"frequency_cm-1": -85, "symmetry": "B2u (∥ b)", "relative_intensity": 32, "raman_active": false, "kinetic_energy": "Zn 60%, O 25%"}, {"frequency_cm-1": -85, "symmetry": "B1u (∥ c)", "relative_intensity": 37, "raman_active": false, "kinetic_energy": "Zn 70%, O 20%"}, {"frequency_cm-1": -74, "symmetry": "B2g", "relative_intensity": null, "raman_active": true, "kinetic_energy": "O 100%"}, {"frequency_cm-1": 58, "symmetry": "B3u (∥ a)", "relative_intensity": 0, "raman_active": false, "kinetic_energy": "Sr 98%"}, {"frequency_cm-1": 99, "symmetry": "B1u (∥ c)", "relative_intensity": 9, "raman_active": false, "kinetic_energy": "Sr 90%"}, {"frequency_cm-1": 112, "symmetry": "B3u (∥ a)", "relative_intensity": 46, "raman_active": false, "kinetic_energy": "Sr 44%, Zn 34%, O 22%"}, {"frequency_cm-1": 141, "symmetry": "Au", "relative_intensity": null, "raman_active": false, "kinetic_energy": "Sr 100%"}, {"frequency_cm-1": 150, "symmetry": "B3u (∥ a)", "relative_intensity": 55, "raman_active": false, "kinetic_energy": "O 67%, Sr 21%"}, {"frequency_cm-1": 156, "symmetry": "B1u (∥ c)", "relative_intensity": 63, "raman_active": false, "kinetic_energy": "O 71%, Sr 19%"}, {"frequency_cm-1": 170, "symmetry": "B2u (∥ b)", "relative_intensity": 17, "raman_active": false, "kinetic_energy": "Sr 76%"}, {"frequency_cm-1": 221, "symmetry": "B3u (∥ a)", "relative_intensity": 4, "raman_active": false, "kinetic_energy": "Sr 58%, Zn 36%"}, {"frequency_cm-1": 222, "symmetry": "B2u (∥ b)", "relative_intensity": 100, "raman_active": false, "kinetic_energy": "O 53%, Sr 47%", "motion": "stretches Sr–O"}, {"frequency_cm-1": 266, "symmetry": "Ag", "relative_intensity": null, "raman_active": true, "kinetic_energy": "O 100%"}, {"frequency_cm-1": 266, "symmetry": "B2u (∥ b)", "relative_intensity": 7, "raman_active": false, "kinetic_energy": "Sr 95%"}, {"frequency_cm-1": 302, "symmetry": "B1g", "relative_intensity": null, "raman_active": true, "kinetic_energy": "O 100%", "motion": "stretches Sr–O"}, {"frequency_cm-1": 335, "symmetry": "B1u (∥ c)", "relative_intensity": 80, "raman_active": false, "kinetic_energy": "O 86%", "motion": "stretches Sr–O"}, {"frequency_cm-1": 344, "symmetry": "B3u (∥ a)", "relative_intensity": 81, "raman_active": false, "kinetic_energy": "O 87%", "motion": "stretches Sr–O"}, {"frequency_cm-1": 345, "symmetry": "B2u (∥ b)", "relative_intensity": 4, "raman_active": false, "kinetic_energy": "O 90%", "motion": "stretches Sr–O"}, {"frequency_cm-1": 374, "symmetry": "B3g", "relative_intensity": null, "raman_active": true, "kinetic_energy": "O 100%", "motion": "stretches Sr–O"}, {"frequency_cm-1": 423, "symmetry": "Ag", "relative_intensity": null, "raman_active": true, "kinetic_energy": "O 100%"}, {"frequency_cm-1": 497, "symmetry": "B1g", "relative_intensity": null, "raman_active": true, "kinetic_energy": "O 100%", "motion": "stretches Sr–O"}]}}, "ground_state": {"method": "r²SCAN", "program": "dft", "energy_above_hull_meV_per_atom": 192, "magnetic_order": "none"}, "notes_on_the_results": {"notes": ["The second strongest line, at 344 cm⁻¹, is 81% as strong as the strongest, so a small error could make them change places. No line or strength counts as a value, since the structure is unstable.", "The Born charges, as means over directions and each element's atoms, are 2.46 for Sr, 2.33 for Zn and −2.43 for O.", "An imaginary frequency means that in r²SCAN the crystal would distort along that vibration. Moving the atoms along the vibration at 85i cm⁻¹ would lower the space group to Amm2."]}, "run_times": {"this_property": ["r²SCAN DFPT Γ-point phonons, permittivity and Born charges with their ground state (8 atoms, 120 k-points, further k-points of its own for the field's response): 22 s on 16 vCPUs (AMD EPYC)."]}}